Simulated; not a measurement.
{"material": "Fm-3m ZrB₁₂(100) on I4₁/amd TiO₂(112)", "family": "metals on semiconductors and insulators", "design": {"substrate": "TiO2 I4_1/amd", "film": "ZrB12", "fit": 1}, "method": "One abrupt interface between two stoichiometric slabs in vacuum, at 0 K, with the film strained to the substrate. Indices are on the axes of each space group's standard setting. Each crystal was relaxed beforehand in r²SCAN+rVV10 in VASP. The learned potential PET-MAD ranked its faces and endings, and with D3 chose the arrangement, and but for magnetic metals and some other magnets set the film's thinning and inner displacements and each slab's far face, which DFT holds as they are. r²SCAN+rVV10 in our DFT code (PAW, 480 eV, dipole correction) relaxed up to 6 Å on each side of the interface, and the same atoms of each slab alone, for up to three pairs of endings. The values are those of the pair with the highest work of separation less the cost of its two cuts, which is the potential's less what the bare slabs gain in DFT. Band edges are those of the unstrained bulk crystals in HSE06, plus any spin–orbit shift from r²SCAN in VASP, lined up by the atoms' potentials in each slab's middle, and followed to the interface along any field there.", "check_against_measurements": {"summary": "The barriers were compared with published measurements on 249 pairs, whatever face was measured and with a pair's two barriers related by its measured gap, and were 0.45 eV off for electrons and 0.53 for holes (root mean square), with the largest misses on wide gaps. Their differences between two substrates under one metal beat predicting none, though for electrons only narrowly without the gaps of over 5 eV, but those between two metals on one substrate didn't: they were 0.44 eV off against 0.38, though 70% of those measured at 0.2 eV or more had the right sign. The works were compared with those of 62 pairs, mostly from liquid drops on ceramics or glass and then raised by 28% (the median by which the solid metals' calculated surface energies exceed their liquids' measured surface tensions), and were 0.76 J/m² too high on average, most of all on nitrides, SiC and diamond, and their differences were worse than predicting none (1.04 against 0.54 J/m²). The dipole is unchecked. Where two metals' barriers were calculated to differ by 0.65 eV or more, the measured difference was typically a third of that, so a ranking of metals is the calculation's, and may not hold in real contacts. The 25 electron barriers that were calculated at 0.6 eV or less, with 1.5 eV or more for holes, were 0.5 eV too low on average. About a fifth of the library was added after this comparison: most of its magnets, ordered alloys and semimetals, every crystal of over 24 atoms, and those with Pr, Nd or a noble gas. Eleven electron barriers with those metals, seven of them Cr's, were then 0.77 eV off, or 0.43 without Cr on BN, which was 2.2 eV too low. Three more were stopped unfinished.", "properties": {"electron barrier": {"bar": "missed, with an error in a change of substrate of 0.63 eV, against a bar of 0.40 and 1.31 for predicting no change", "least_change_taken_as_resolved": "0.65 eV"}, "hole barrier": {"bar": "missed, with an error in a change of substrate of 0.80 eV, against a bar of 0.40 and 1.71 for predicting no change", "least_change_taken_as_resolved": "0.8 eV"}}, "failed": {"a barrier's change between two metals on one substrate": "an error of 0.44 eV, against a bar of 0.40 and 0.38 for predicting no change", "work of separation": "an error in a change of 1.04 J/m², against a bar of 0.45 and 0.54 for predicting no change"}}, "known_limit": "Against measurements of liquid metals on crystals with a gap, this method's works of separation did worse than predicting no change. They are those of ideal, clean faces, and can be many times the measured ones, above all on diamond, SiC and nitrides. Our DFT code often warns that a k-mesh, which is shifted off Γ, lacks the crystal's symmetry. For 107 bulk crystals with that warning, the HSE06 gaps were within 0.1 eV of VASP's. Its effect on the slabs is untested.", "warnings": ["Nothing tests how far the two crystals would react in time, or whether this interface could be grown. Other faces, endings or oxygen contents can give very different values."], "caution": "Some of these results are doubtful; see the notes after them.", "substrate": {"formula": "TiO2", "space_group": "I4_1/amd", "lattice_lengths_A": [3.785, 3.785, 9.516], "face": "(112)", "cells_in_the_ending": 1, "outer_planes_before_relaxing": "O₂, Ti₂ at 1.0 Å, O₂ at 1.9 Å, O₂ at 2.3 Å", "on_the_relaxed_bare_face": "each element's outermost atom lies at a depth of 0.0 Å for O and 1.0 Å for Ti", "hse06_gap_eV": 3.59, "r2scan_rvv10_gap_without_spin_orbit_coupling_eV": 2.48, "spin_orbit_coupling_included": false, "bare_ionisation_energy_eV": 8.77, "bare_electron_affinity_eV": 5.17}, "film": {"formula": "ZrB12", "space_group": "Fm-3m", "lattice_lengths_A": [7.388, 7.388, 7.388], "face": "(100)", "cells_in_the_ending": 1, "outer_planes_before_relaxing": "ZrB₄, B₄ at 1.3 Å, B₄ at 2.4 Å", "on_the_relaxed_bare_face": "each element's outermost atom lies at a depth of 0.0 Å for B and 0.4 Å for Zr", "note": "The lattice lengths are the unstrained crystal's, and the bare levels the strained film's.", "bare_work_function_eV": 4.16}, "fit": "1 cell of ZrB₁₂(100) on 1 of TiO₂(112), with [01-1] along [1-10], in 29.2 Å² and 87 atoms; the film is strained by +4.5% and +2.5% in the plane and −1.4% along its normal", "values": {"electron_barrier_eV": 0.16, "hole_barrier_eV": 3.43, "work_of_separation_J_per_m2": 1.65, "shortest_distance_across_A": 1.46, "interface_dipole_eV": -1.18}, "standard_errors": {"electron_barrier_eV": 0.2, "hole_barrier_eV": 0.2, "interface_dipole_eV": 0.48, "shortest_distance_across_A": 0.01}, "definitions": {"electron_barrier_eV": "The substrate's conduction edge less the Fermi level.", "hole_barrier_eV": "The Fermi level less the substrate's valence edge.", "work_of_separation_J_per_m2": "The energy to part the interface into two relaxed slabs, with the film still strained.", "shortest_distance_across_A": "The shortest distance between an atom of the substrate and one of the film.", "interface_dipole_eV": "How far joining raises the film's levels against the substrate's, from where a common vacuum level puts them.", "standard_errors": "Rough allowances for tied endings, a field in a slab, charge in r²SCAN's bands or a semimetal's gap on the k-mesh. They aren't statistical, and leave out the method's own error."}, "search": ["the learned potential PET-MAD, with D3's dispersion, relaxed 32 placings of 2 pairs of endings, and has a work of separation of 1.76 J/m² for this one", "TiO₂ ends, before relaxing and in one cell of its face, in O₂, Ti₂ at 1.0 Å, O₂ at 1.9 Å, O₂ at 2.3 Å", "ZrB₁₂ ends, before relaxing and in one cell of its face, in ZrB₄, B₄ at 1.3 Å, B₄ at 2.4 Å"], "other_endings": ["in the same DFT with ZrB₁₂ ending in B₄, B₄ at 1.2 Å, ZrB₄ at 2.4 Å, which ranks 0.00 J/m² behind: electron barrier 0.19 eV, hole barrier 3.41 eV, dipole −0.30 eV and work of separation 1.64 J/m², with a bare work function of 5.06 eV for ZrB₁₂ and B–O nearest across (its joined cell's furthest atom, of O, moved 0.67 Å; less sure, for charge in r²SCAN's own bands)", "another pair of endings ties with the first, in this ranking or in the potential's alone, so its values could have come first"], "bonding": "shortest distance across 1.46 Å (B–O, the film's atom first); contacts within 1.17 times their covalent radii and 0.7 Å of both atoms' shortest: B–O 3.4 per nm² at 1.46 Å, Zr–O 3.4 per nm² at 2.09 Å", "structure": {"cell_A": [[5.353, 0.0, 0.0], [0.0, 5.459, 0.0], [0.0, 0.0, 43.2]], "symbols": "O O Ti Ti O O O O Ti Ti O O O O Ti Ti O O O O Ti Ti O O O O Ti Ti O O O O Ti Ti O O O O Ti Ti O O O O Ti Ti O O B B B B B B B B Zr B B B B B B B B B B B B Zr B B B B B B B B B B B B Zr B B B B", "substrate_atoms": 48, "positions_from_the_learned_potential_A": [[4.09, 4.95, 6.94], [5.28, 2.22, 6.94], [4.23, 1.0, 7.93], [5.14, 3.73, 7.93], [0.07, 0.15, 8.92], [3.95, 2.88, 8.92], [1.33, 3.52, 9.19], [2.68, 0.79, 9.18], [1.42, 5.18, 10.21], [2.59, 2.45, 10.21], [2.69, 4.19, 11.18], [1.33, 1.46, 11.18], [3.99, 2.12, 11.56], [0.02, 4.85, 11.56], [4.01, 3.83, 12.52], [5.35, 1.1, 12.52], [5.35, 2.83, 13.5], [4.01, 0.1, 13.5], [1.34, 0.79, 13.88], [2.68, 3.52, 13.88], [1.34, 2.52, 14.86], [2.68, 5.25, 14.86], [2.68, 1.52, 15.83], [1.34, 4.25, 15.83], [4.01, 4.94, 16.22], [5.35, 2.21, 16.22], [4.01, 1.21, 17.19], [5.35, 3.94, 17.19], [5.35, 0.21, 18.16], [4.01, 2.94, 18.16], [1.34, 3.62, 18.55], [2.68, 0.9, 18.55], [1.34, 5.35, 19.52], [2.68, 2.62, 19.52], [2.68, 4.36, 20.54], [1.28, 1.62, 20.46], [3.99, 2.28, 20.93], [0.0, 5.0, 20.92], [4.04, 4.01, 21.8], [0.03, 1.24, 21.9], [5.28, 2.94, 22.88], [4.15, 0.24, 23.03], [1.53, 1.01, 23.04], [2.77, 3.71, 23.23], [1.42, 2.8, 23.95], [2.7, 0.03, 24.29], [2.07, 1.64, 25.3], [1.22, 4.38, 25.01], [1.69, 3.34, 36.26], [5.05, 5.38, 36.26], [0.09, 3.77, 36.19], [1.3, 4.95, 36.19], [2.7, 2.31, 35.49], [4.05, 0.96, 35.49], [4.42, 2.69, 35.24], [2.32, 0.57, 35.25], [0.69, 4.36, 33.8], [3.33, 3.48, 34.07], [3.4, 5.24, 34.07], [1.55, 1.67, 34.07], [5.19, 1.6, 34.07], [4.28, 0.7, 32.82], [2.46, 2.56, 32.81], [2.47, 0.72, 32.82], [4.27, 2.54, 32.82], [5.14, 5.28, 31.62], [1.6, 3.44, 31.62], [1.6, 5.28, 31.61], [5.14, 3.44, 31.62], [3.31, 1.82, 30.26], [0.73, 0.8, 30.4], [0.7, 2.52, 30.37], [4.2, 4.3, 30.4], [2.5, 4.35, 30.37], [1.58, 3.48, 29.11], [5.12, 5.32, 29.26], [5.12, 3.45, 29.13], [1.59, 5.33, 29.14], [2.37, 2.67, 27.79], [4.23, 0.74, 28.08], [4.31, 2.56, 27.85], [2.45, 0.73, 27.87], [0.65, 4.47, 27.03], [3.48, 3.79, 27.01], [3.67, 5.41, 26.62], [1.44, 1.58, 26.62], [5.06, 1.34, 26.75]], "relaxed_positions_A": [[4.09, 4.95, 6.94], [5.28, 2.22, 6.94], [4.23, 1.0, 7.93], [5.14, 3.73, 7.93], [0.07, 0.15, 8.92], [3.95, 2.88, 8.92], [1.33, 3.52, 9.19], [2.68, 0.79, 9.18], [1.42, 5.18, 10.21], [2.59, 2.45, 10.21], [2.69, 4.19, 11.18], [1.33, 1.46, 11.18], [3.99, 2.12, 11.56], [0.02, 4.85, 11.56], [4.01, 3.83, 12.52], [5.35, 1.1, 12.52], [5.35, 2.83, 13.5], [4.01, 0.1, 13.5], [1.34, 0.79, 13.88], [2.68, 3.52, 13.88], [1.34, 2.52, 14.86], [2.68, 5.25, 14.86], [2.68, 1.52, 15.83], [1.34, 4.25, 15.83], [4.01, 4.94, 16.22], [5.35, 2.21, 16.22], [4.01, 1.21, 17.19], [5.35, 3.94, 17.19], [5.35, 0.21, 18.16], [4.01, 2.94, 18.16], [1.34, 3.62, 18.55], [2.68, 0.9, 18.55], [1.34, 5.35, 19.52], [2.68, 2.62, 19.52], [2.67, 4.35, 20.54], [1.3, 1.62, 20.48], [3.98, 2.27, 20.93], [0.0, 5.0, 20.91], [4.04, 4.02, 21.82], [-0.0, 1.26, 21.84], [5.31, 2.94, 22.9], [4.12, 0.23, 23.01], [1.48, 0.94, 23.08], [2.76, 3.66, 23.26], [1.41, 2.75, 24.02], [2.63, 0.0, 24.18], [2.12, 1.56, 25.35], [1.24, 4.29, 25.07], [1.89, 3.24, 36.43], [5.24, 5.28, 36.43], [0.29, 3.68, 36.36], [1.5, 4.86, 36.36], [2.9, 2.21, 35.66], [4.25, 0.86, 35.66], [4.62, 2.59, 35.41], [2.52, 0.47, 35.42], [0.89, 4.27, 33.97], [3.53, 3.39, 34.24], [3.6, 5.14, 34.24], [1.75, 1.57, 34.24], [5.39, 1.5, 34.24], [4.48, 0.61, 32.99], [2.66, 2.46, 32.98], [2.67, 0.63, 32.99], [4.47, 2.45, 32.99], [5.34, 5.18, 31.79], [1.8, 3.35, 31.79], [1.8, 5.19, 31.78], [5.34, 3.35, 31.79], [3.57, 1.5, 30.66], [0.94, 0.69, 30.55], [0.92, 2.44, 30.51], [4.4, 4.21, 30.54], [2.68, 4.24, 30.51], [1.77, 3.39, 29.22], [5.3, 5.23, 29.39], [5.33, 3.37, 29.27], [1.77, 5.22, 29.26], [2.52, 2.6, 27.87], [4.39, 0.69, 28.26], [4.52, 2.49, 27.98], [2.61, 0.64, 27.97], [0.84, 4.38, 27.12], [3.64, 3.69, 27.13], [3.83, 5.36, 26.81], [1.61, 1.5, 26.72], [5.2, 1.25, 26.87]], "largest_force_eV_per_A": 0.063}, "notes_on_the_results": {"warnings": ["The Fermi level has reached r²SCAN's own conduction band, whose carriers hold it back, so the barriers are less sure. The edges are read just behind the relaxed atoms."]}, "run_times": ["structure search with the learned potential PET-MAD and D3 (87 atoms): 261 s on 16 vCPUs (AMD EPYC).", "r²SCAN+rVV10 potentials and edges of a bulk crystal in our DFT code (6 atoms): 7 s on 16 vCPUs (Intel Xeon).", "HSE06 band edges of a bulk crystal in our DFT code (6 atoms): 8 s on 16 vCPUs (AMD EPYC).", "r²SCAN+rVV10 relaxation of a slab in our DFT code, 5 runs (39 to 87 atoms): 42 to 742 s each on 16 vCPUs (Intel Xeon).", "r²SCAN+rVV10 single point of a slab in our DFT code, 5 runs (39 to 87 atoms): 30 to 123 s each on 16 vCPUs (Intel Xeon)."]}